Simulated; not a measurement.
{"material": "amorphous Ge₁₂Sb₁₂Se₇₆", "family": "chalcogenide glasses", "design": {"Ge": 12, "As": 0, "Sb": 12, "Si": 0, "Ga": 0, "chalcogens": {"Se": 100}}, "nominal_atomic_percent": {"Ge": 12, "Sb": 12, "Se": 76.0}, "method": "One small cell of this glass. Two learned potentials were used, both NEPs fitted to r²SCAN-D3. The second is the first, fitted further with 1,739 structures of Sb with S, Se or Te. The second quenched this cell from the melt, at the density of its own larger glasses. The first's quench, which is also among the runs, only gave the glass's own record its density. r²SCAN-D3 in the DFT code relaxed the atoms without spin, with the volume held, and HSE06 was run on the result. A gap lies between a cell's highest filled and lowest empty levels at Γ. The gap without tail states leaves about four orbitals per hundred atoms out of each band. The formation energy is from the elements' crystals, with no correction. The quench is many orders of magnitude faster than any real melt's, and the glass has no hydrogen or pores, so a deposited film may be denser or lighter. This composition may crystallise or unmix when it is really melted. The potentials' structures are approximate, which can leave the gaps a little too narrow, and the second's haven't been compared with measurements.", "check_against_measurements": "None of these values has been checked against measurements.", "atoms_in_the_cell": {"Ge": 10, "Sb": 10, "Se": 62}, "shows_crystalline_order": false, "formation_energy_ev_per_atom": -0.09, "r2scan_gap_ev": null, "r2scan_gap_without_tail_states_ev": 1.662, "hse06_gap_ev": null, "hse06_gap_without_tail_states_ev": 2.216, "relaxation": {"converged": true, "largest_force_left_ev_per_angstrom": 0.025}, "structure_from_the_learned_potential": {"cubic_cell_side_angstrom": 13.875, "positions_angstrom": {"Ge": [[2.175, 5.707, 3.484], [12.715, 13.567, 12.436], [7.291, 10.007, 2.56], [13.149, 13.332, 4.095], [6.736, 12.573, 0.448], [10.565, 4.828, 12.225], [8.28, 3.971, 3.941], [9.791, 6.153, 8.845], [2.728, 9.527, 10.697], [9.016, 4.694, 1.027]], "Sb": [[9.192, 8.848, 10.677], [6.901, 1.897, 10.641], [11.637, 11.32, 9.29], [3.776, 11.877, 6.235], [1.525, 7.092, 7.734], [13.276, 10.917, 1.115], [13.047, 7.893, 12.706], [0.194, 4.105, 9.635], [0.512, 3.417, 6.0], [1.899, 0.55, 13.29]], "Se": [[8.889, 8.989, 3.997], [1.664, 7.497, 13.363], [12.842, 5.287, 12.76], [1.549, 13.309, 3.349], [3.581, 11.642, 9.926], [4.561, 8.072, 10.185], [2.901, 5.106, 5.642], [7.306, 0.953, 1.015], [12.315, 1.626, 3.549], [11.106, 0.946, 11.196], [9.192, 6.471, 13.292], [5.753, 8.395, 1.711], [3.64, 1.533, 5.835], [5.563, 2.181, 7.085], [13.78, 5.056, 3.109], [11.817, 11.62, 3.164], [4.518, 1.753, 3.658], [6.895, 4.434, 2.049], [11.349, 7.772, 9.634], [7.737, 5.162, 5.958], [12.325, 8.512, 1.236], [7.73, 7.087, 9.457], [13.222, 5.461, 7.447], [10.299, 4.813, 3.016], [11.633, 11.552, 13.041], [12.382, 10.995, 6.795], [2.309, 8.049, 3.211], [0.703, 8.888, 9.641], [6.121, 12.336, 12.028], [5.02, 7.09, 12.271], [6.102, 11.768, 3.661], [0.476, 8.451, 4.657], [11.426, 0.058, 9.032], [9.169, 10.683, 8.839], [2.04, 11.238, 4.382], [13.284, 13.13, 6.475], [13.424, 0.821, 0.52], [3.898, 3.761, 11.813], [2.371, 5.471, 9.566], [6.305, 8.742, 13.297], [7.575, 9.145, 5.93], [8.519, 11.074, 0.83], [2.426, 9.697, 13.069], [5.46, 8.389, 5.258], [9.95, 5.81, 6.484], [11.884, 2.441, 5.689], [4.198, 9.376, 6.998], [3.359, 4.6, 1.733], [9.838, 2.956, 13.506], [8.2, 1.642, 4.511], [2.062, 12.131, 8.201], [5.132, 0.856, 9.021], [0.824, 13.239, 11.238], [9.086, 0.785, 2.516], [12.729, 6.806, 4.294], [1.107, 2.166, 8.191], [2.616, 2.479, 2.455], [10.21, 4.082, 9.96], [8.02, 13.536, 11.331], [4.789, 12.177, 1.743], [5.354, 2.122, 12.736], [1.701, 3.001, 12.287]]}}, "structure_relaxed_by_dft": {"cubic_cell_side_angstrom": 13.875, "positions_angstrom": {"Ge": [[2.462, 5.739, 3.847], [12.59, 13.652, 12.234], [7.466, 9.551, 2.467], [12.923, 13.151, 4.326], [6.556, 12.386, 0.643], [10.945, 5.041, 12.277], [8.569, 3.786, 4.07], [9.656, 6.215, 8.963], [2.609, 9.901, 10.643], [9.508, 4.615, 1.194]], "Sb": [[8.757, 8.893, 10.815], [7.317, 1.846, 10.623], [10.645, 11.6, 9.255], [3.967, 11.678, 6.055], [1.588, 6.876, 7.547], [13.007, 10.858, 1.296], [12.913, 8.55, 12.205], [0.349, 3.953, 9.792], [0.416, 3.273, 6.094], [2.035, 0.18, 12.212]], "Se": [[8.865, 8.502, 4.074], [1.229, 8.56, 13.69], [13.145, 5.931, 12.452], [1.343, 13.335, 3.711], [3.461, 11.987, 9.758], [4.48, 8.404, 10.227], [3.134, 5.266, 6.094], [7.029, 0.77, 1.286], [12.283, 1.515, 3.722], [10.798, 1.081, 11.244], [9.315, 6.351, 13.424], [6.526, 7.707, 1.293], [3.669, 1.448, 6.103], [4.784, 2.609, 7.782], [0.32, 4.865, 3.385], [11.482, 11.626, 3.256], [4.904, 1.483, 4.041], [7.365, 4.074, 2.014], [11.01, 8.059, 9.541], [7.726, 4.93, 6.023], [11.53, 8.804, 0.939], [7.534, 6.853, 9.754], [13.285, 5.336, 7.46], [10.578, 4.813, 3.319], [11.528, 11.768, 13.139], [10.991, 11.281, 6.713], [2.488, 8.062, 3.295], [0.553, 9.173, 9.833], [5.977, 12.426, 12.212], [4.633, 7.266, 12.247], [6.035, 11.014, 3.71], [0.192, 8.409, 3.726], [10.79, 0.338, 9.007], [8.177, 10.773, 9.09], [2.129, 11.174, 4.268], [12.954, 12.626, 6.622], [0.071, 0.912, 13.81], [4.274, 3.715, 11.216], [2.344, 5.646, 9.682], [6.2, 8.858, 13.108], [7.724, 9.226, 5.982], [8.469, 10.943, 0.827], [2.411, 10.451, 12.944], [5.752, 7.833, 5.954], [9.802, 5.941, 6.591], [11.831, 2.412, 5.827], [4.182, 9.232, 6.995], [4.077, 4.791, 2.38], [10.822, 3.136, 13.731], [8.574, 1.438, 4.579], [2.093, 11.928, 7.827], [5.549, 0.735, 9.084], [0.292, 13.161, 10.553], [9.095, 0.684, 2.441], [13.184, 6.842, 2.233], [0.995, 1.978, 8.283], [3.424, 2.543, 2.589], [10.47, 4.255, 10.045], [8.045, 13.472, 11.691], [4.703, 11.488, 1.817], [5.814, 2.636, 12.627], [2.175, 2.877, 11.971]]}}, "notes_on_the_results": {"why_null": "Values of r2scan_gap_ev and hse06_gap_ev that aren't known to be sound are left out."}, "run_times": ["the first learned potential's quench at 0.5 K/ps in LAMMPS, 4 melts to a run, 4 runs (400 atoms): 5,148 to 5,183 s each on 4 vCPUs (AMD EPYC).", "the second learned potential's quench at 0.5 K/ps in LAMMPS, 16 melts to a run: 5,697 s on 16 vCPUs (AMD EPYC).", "the second learned potential's quench of small cells in LAMMPS, 6 cells to a run: 93 s on 8 vCPUs (Intel Xeon).", "r²SCAN-D3 relaxation of the atoms in the DFT code, 6 cells to a run: 1,415 s on 16 vCPUs (Intel Xeon).", "HSE06 single point, 6 cells to a run: 190 s on 16 vCPUs (Intel Xeon).", "r²SCAN-D3 single point, 6 cells to a run: 104 s on 16 vCPUs (AMD EPYC)."]}